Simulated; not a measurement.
{"material": "Cmcm BaPd(010) on Pm-3m BaSnO₃(100)", "family": "metals on semiconductors and insulators", "design": {"substrate": "BaSnO3", "film": "BaPd", "fit": 1}, "method": "One abrupt interface between two stoichiometric slabs in vacuum, at 0 K, with the film strained to the substrate. Indices are on the axes of each space group's standard setting. Each crystal was relaxed beforehand in r²SCAN+rVV10 in VASP. The learned potential PET-MAD ranked its faces and endings, and with D3 chose the arrangement, and but for magnetic metals and some other magnets set the film's thinning and inner displacements and each slab's far face, which DFT holds as they are. r²SCAN+rVV10 in our DFT code (PAW, 480 eV, dipole correction) relaxed up to 6 Å on each side of the interface, and the same atoms of each slab alone, for up to three pairs of endings. The values are those of the pair with the highest work of separation less the cost of its two cuts, which is the potential's less what the bare slabs gain in DFT. Band edges are those of the unstrained bulk crystals in HSE06, plus any spin–orbit shift from r²SCAN in VASP, lined up by the atoms' potentials in each slab's middle, and followed to the interface along any field there.", "check_against_measurements": {"summary": "The barriers were compared with published measurements on 249 pairs, whatever face was measured and with a pair's two barriers related by its measured gap, and were 0.45 eV off for electrons and 0.53 for holes (root mean square), with the largest misses on wide gaps. Their differences between two substrates under one metal beat predicting none, though for electrons only narrowly without the gaps of over 5 eV, but those between two metals on one substrate didn't: they were 0.44 eV off against 0.38, though 70% of those measured at 0.2 eV or more had the right sign. The works were compared with those of 62 pairs, mostly from liquid drops on ceramics or glass and then raised by 28% (the median by which the solid metals' calculated surface energies exceed their liquids' measured surface tensions), and were 0.76 J/m² too high on average, most of all on nitrides, SiC and diamond, and their differences were worse than predicting none (1.04 against 0.54 J/m²). The dipole is unchecked. Where two metals' barriers were calculated to differ by 0.65 eV or more, the measured difference was typically a third of that, so a ranking of metals is the calculation's, and may not hold in real contacts. The 25 electron barriers that were calculated at 0.6 eV or less, with 1.5 eV or more for holes, were 0.5 eV too low on average. About a fifth of the library was added after this comparison: most of its magnets, ordered alloys and semimetals, every crystal of over 24 atoms, and those with Pr, Nd or a noble gas. Eleven electron barriers with those metals, seven of them Cr's, were then 0.77 eV off, or 0.43 without Cr on BN, which was 2.2 eV too low. Three more were stopped unfinished.", "properties": {"electron barrier": {"bar": "missed, with an error in a change of substrate of 0.63 eV, against a bar of 0.40 and 1.31 for predicting no change", "least_change_taken_as_resolved": "0.65 eV"}, "hole barrier": {"bar": "missed, with an error in a change of substrate of 0.80 eV, against a bar of 0.40 and 1.71 for predicting no change", "least_change_taken_as_resolved": "0.8 eV"}}, "failed": {"a barrier's change between two metals on one substrate": "an error of 0.44 eV, against a bar of 0.40 and 0.38 for predicting no change", "work of separation": "an error in a change of 1.04 J/m², against a bar of 0.45 and 0.54 for predicting no change"}}, "known_limit": "Against measurements of liquid metals on crystals with a gap, this method's works of separation did worse than predicting no change. They are those of ideal, clean faces, and can be many times the measured ones, above all on diamond, SiC and nitrides.", "warnings": ["Nothing tests how far the two crystals would react in time, or whether this interface could be grown. Other faces, endings or oxygen contents can give very different values."], "caution": "Some of these results are doubtful; see the notes after them.", "substrate": {"formula": "BaSnO3", "space_group": "Pm-3m", "lattice_lengths_A": [4.123, 4.123, 4.123], "face": "(100)", "cells_in_the_ending": 1, "outer_planes_before_relaxing": "SnO₂, BaO at 2.1 Å", "on_the_relaxed_bare_face": "each element's outermost atom lies at a depth of 0.0 Å for O, 0.0 Å for Sn and 2.0 Å for Ba", "hse06_gap_eV": 2.58, "r2scan_rvv10_gap_without_spin_orbit_coupling_eV": 1.63, "spin_orbit_coupling_included": true, "bare_ionisation_energy_eV": 6.92, "bare_electron_affinity_eV": 4.34}, "film": {"formula": "BaPd", "space_group": "Cmcm", "lattice_lengths_A": [4.395, 11.812, 4.611], "face": "(010)", "cells_in_the_ending": 1, "outer_planes_before_relaxing": "Ba, Pd at 0.8 Å, Pd at 2.5 Å", "on_the_relaxed_bare_face": "each element's outermost atom lies at a depth of 0.0 Å for Ba and 1.0 Å for Pd", "note": "The lattice lengths are the unstrained crystal's, and the bare levels the strained film's.", "bare_work_function_eV": 2.23}, "fit": "4 cells of BaPd(010) on 5 of BaSnO₃(100), with [001] along [012], in 85.0 Å² and 157 atoms; the film is strained by +4.9% and +0.0% in the plane and −3.4% along its normal", "values": {"electron_barrier_eV": -0.58, "hole_barrier_eV": 3.16, "work_of_separation_J_per_m2": 2.08, "shortest_distance_across_A": 2.65, "interface_dipole_eV": -1.53}, "standard_errors": {"electron_barrier_eV": 0.58, "hole_barrier_eV": 0.58, "interface_dipole_eV": 0.58}, "definitions": {"electron_barrier_eV": "The substrate's conduction edge less the Fermi level.", "hole_barrier_eV": "The Fermi level less the substrate's valence edge.", "work_of_separation_J_per_m2": "The energy to part the interface into two relaxed slabs, with the film still strained.", "shortest_distance_across_A": "The shortest distance between an atom of the substrate and one of the film.", "interface_dipole_eV": "How far joining raises the film's levels against the substrate's, from where a common vacuum level puts them.", "standard_errors": "Rough allowances for tied endings, a field in a slab, charge in r²SCAN's bands or a semimetal's gap on the k-mesh. They aren't statistical, and leave out the method's own error."}, "search": ["the learned potential PET-MAD, with D3's dispersion, relaxed 32 placings of 2 pairs of endings, and has a work of separation of 2.27 J/m² for this one", "BaSnO₃ ends, before relaxing and in one cell of its face, in SnO₂, BaO at 2.1 Å", "BaPd ends, before relaxing and in one cell of its face, in Ba, Pd at 0.8 Å, Pd at 2.5 Å"], "other_endings": ["in the same DFT with BaSnO₃ ending in BaO, SnO₂ at 2.1 Å, which ranks 1.50 J/m² behind: electron barrier −0.59 eV, hole barrier 3.17 eV, dipole +0.48 eV and work of separation 0.59 J/m², with a bare ionisation energy of 4.93 eV for BaSnO₃ and Ba–O nearest across (its joined cell's furthest atom, of Ba, moved 0.58 Å; less sure, for charge in r²SCAN's own bands and a negative barrier)"], "bonding": "shortest distance across 2.65 Å (Ba–O, the film's atom first); contacts within 1.17 times their covalent radii and 0.7 Å of both atoms' shortest: Ba–O 18.8 per nm² at 2.65–2.82 Å, Pd–Sn 3.5 per nm² at 2.80–2.84 Å, Ba–Sn 2.4 per nm² at 3.36 Å", "structure": {"cell_A": [[4.123, 8.247, 0.0], [-8.247, 4.123, 0.0], [0.0, 0.0, 43.2]], "symbols": "Ba O Sn O O Ba O Sn O O Ba O Sn O O Ba O Sn O O Ba O Sn O O Ba O Sn O O Ba O Sn O O Ba O Sn O O Ba O Sn O O Ba O Sn O O Ba O Sn O O Ba O Sn O O Ba O Sn O O Ba O Sn O O Ba O Sn O O Ba O Sn O O Ba O Sn O O Ba O Sn O O Ba O Sn O O Ba O Sn O O Ba O Sn O O Ba O Sn O O Ba O Sn O O Ba O Sn O O Ba O Sn O O Ba Pd Pd Ba Ba Pd Pd Ba Ba Pd Pd Ba Ba Pd Pd Ba Ba Pd Pd Ba Ba Pd Pd Ba Ba Pd Pd Ba Ba Pd Pd Ba", "substrate_atoms": 125, "positions_from_the_learned_potential_A": [[-4.12, 4.12, 6.89], [-2.06, 6.18, 6.77], [-2.06, 6.18, 8.81], [-4.12, 6.18, 8.83], [-2.06, 4.12, 8.83], [-4.13, 4.12, 10.9], [-2.06, 6.19, 10.88], [-2.06, 6.18, 12.94], [-4.12, 6.18, 12.94], [-2.06, 4.12, 12.94], [-4.12, 4.12, 15.0], [-2.06, 6.18, 15.0], [-2.06, 6.18, 17.06], [-4.12, 6.18, 17.06], [-2.06, 4.12, 17.06], [-4.12, 4.12, 19.12], [-2.06, 6.18, 19.12], [-2.05, 6.18, 21.18], [-4.12, 6.2, 21.26], [-2.06, 4.12, 21.24], [-4.11, 4.16, 23.22], [-2.07, 6.13, 23.31], [-1.97, 6.24, 25.37], [-4.06, 6.16, 25.54], [-2.06, 4.13, 25.62], [-4.12, 8.25, 6.89], [-2.06, 10.31, 6.77], [-2.06, 10.31, 8.81], [-4.12, 10.31, 8.83], [-2.06, 8.24, 8.83], [-4.13, 8.24, 10.9], [-2.06, 10.31, 10.88], [-2.06, 10.31, 12.94], [-4.12, 10.31, 12.94], [-2.06, 8.25, 12.94], [-4.12, 8.25, 15.0], [-2.06, 10.31, 15.0], [-2.06, 10.31, 17.06], [-4.12, 10.31, 17.06], [-2.06, 8.25, 17.06], [-4.12, 8.25, 19.12], [-2.06, 10.31, 19.12], [-2.07, 10.32, 21.15], [-4.12, 10.31, 21.16], [-2.05, 8.25, 21.26], [-4.13, 8.19, 23.18], [-2.2, 10.38, 23.22], [-2.08, 10.3, 25.19], [-4.12, 10.31, 25.73], [-2.17, 8.3, 25.24], [-4.12, 12.37, 6.89], [-6.19, 6.18, 6.77], [-6.19, 6.18, 8.81], [0.0, 2.06, 8.83], [-6.18, 4.12, 8.83], [4.12, 8.24, 10.9], [-6.19, 6.19, 10.88], [-6.18, 6.18, 12.94], [-0.0, 2.06, 12.94], [-6.18, 4.12, 12.94], [0.0, 0.0, 15.0], [-6.18, 6.18, 15.0], [-6.18, 6.18, 17.06], [-0.0, 2.06, 17.06], [-6.18, 4.12, 17.06], [0.0, 0.0, 19.12], [-6.18, 6.18, 19.12], [-6.18, 6.19, 21.17], [-0.0, 2.05, 21.26], [-6.17, 4.14, 21.24], [0.0, 0.07, 23.18], [-6.19, 6.19, 23.39], [-6.18, 6.19, 25.48], [-0.06, 2.09, 25.53], [-6.25, 4.05, 25.58], [0.0, 4.12, 6.89], [2.06, 6.18, 6.77], [2.06, 6.18, 8.81], [0.0, 6.18, 8.83], [-6.18, 8.24, 8.83], [-0.0, 4.12, 10.9], [2.06, 6.19, 10.88], [2.06, 6.18, 12.94], [0.0, 6.18, 12.94], [2.06, 4.12, 12.94], [-0.0, 4.12, 15.0], [2.06, 6.18, 15.0], [2.06, 6.18, 17.06], [0.0, 6.18, 17.06], [2.06, 4.12, 17.06], [-0.0, 4.12, 19.12], [2.06, 6.18, 19.12], [2.07, 6.18, 21.15], [0.01, 6.18, 21.27], [2.05, 4.11, 21.24], [-0.02, 4.09, 23.22], [2.2, 6.12, 23.22], [2.09, 6.21, 25.19], [0.08, 6.06, 25.25], [-6.11, 8.33, 25.58], [0.0, 8.25, 6.89], [-2.06, 2.06, 6.77], [-2.06, 2.06, 8.81], [0.0, 10.31, 8.83], [2.06, 8.24, 8.83], [-0.0, 8.24, 10.9], [-2.06, 2.06, 10.88], [-2.06, 2.06, 12.94], [-4.12, 2.06, 12.94], [2.06, 8.25, 12.94], [-0.0, 8.25, 15.0], [-2.06, 2.06, 15.0], [-2.06, 2.06, 17.06], [-4.12, 2.06, 17.06], [2.06, 8.25, 17.06], [-0.0, 8.25, 19.12], [-2.06, 2.06, 19.12], [-2.07, 2.07, 21.18], [-0.01, 10.31, 21.27], [2.05, 8.25, 21.26], [-0.0, 8.25, 23.2], [-2.05, 2.12, 23.31], [-2.15, 2.02, 25.37], [-4.2, 2.19, 25.25], [2.18, 8.21, 25.25], [-2.08, 4.14, 36.43], [-3.11, 7.23, 35.42], [-4.14, 5.16, 34.01], [-1.05, 6.19, 33.18], [-4.17, 5.47, 30.88], [-1.47, 5.44, 29.95], [-2.7, 2.81, 29.99], [0.01, 4.21, 27.27], [-0.02, 8.26, 36.43], [-5.17, 3.1, 35.42], [-2.08, 9.29, 34.01], [-3.11, 2.07, 33.18], [-1.51, 9.34, 30.29], [0.95, 9.27, 28.06], [-0.96, 7.23, 28.05], [3.99, 8.31, 27.32], [-6.2, 6.2, 36.43], [1.02, 5.17, 35.42], [-0.02, 3.1, 34.01], [-5.18, 8.25, 33.18], [0.01, 2.79, 30.88], [-5.66, 8.17, 30.07], [-6.19, 6.17, 28.35], [-4.0, 8.2, 27.32], [-4.14, 10.32, 36.43], [-1.05, 1.04, 35.42], [2.05, 7.23, 34.01], [-7.24, 4.13, 33.18], [1.49, 7.17, 30.3], [-6.78, 4.19, 30.08], [-4.14, 10.29, 30.47], [-4.12, 4.04, 27.28]], "relaxed_positions_A": [[-4.12, 4.12, 6.89], [-2.06, 6.18, 6.77], [-2.06, 6.18, 8.81], [-4.12, 6.18, 8.83], [-2.06, 4.12, 8.83], [-4.13, 4.12, 10.9], [-2.06, 6.19, 10.88], [-2.06, 6.18, 12.94], [-4.12, 6.18, 12.94], [-2.06, 4.12, 12.94], [-4.12, 4.12, 15.0], [-2.06, 6.18, 15.0], [-2.06, 6.18, 17.06], [-4.12, 6.18, 17.06], [-2.06, 4.12, 17.06], [-4.12, 4.12, 19.12], [-2.06, 6.18, 19.12], [-2.04, 6.18, 21.21], [-4.12, 6.2, 21.22], [-2.06, 4.12, 21.2], [-4.08, 4.18, 23.27], [-2.06, 6.15, 23.3], [-1.97, 6.25, 25.44], [-4.09, 6.15, 25.44], [-2.06, 4.12, 25.5], [-4.12, 8.25, 6.89], [-2.06, 10.31, 6.77], [-2.06, 10.31, 8.81], [-4.12, 10.31, 8.83], [-2.06, 8.24, 8.83], [-4.13, 8.24, 10.9], [-2.06, 10.31, 10.88], [-2.06, 10.31, 12.94], [-4.12, 10.31, 12.94], [-2.06, 8.25, 12.94], [-4.12, 8.25, 15.0], [-2.06, 10.31, 15.0], [-2.06, 10.31, 17.06], [-4.12, 10.31, 17.06], [-2.06, 8.25, 17.06], [-4.12, 8.25, 19.12], [-2.06, 10.31, 19.12], [-2.08, 10.32, 21.16], [-4.12, 10.31, 21.09], [-2.05, 8.25, 21.23], [-4.12, 8.15, 23.21], [-2.25, 10.41, 23.2], [-2.1, 10.31, 25.18], [-4.12, 10.31, 25.75], [-2.18, 8.32, 25.16], [-4.12, 12.37, 6.89], [-6.19, 6.18, 6.77], [-6.19, 6.18, 8.81], [0.0, 2.06, 8.83], [-6.18, 4.12, 8.83], [4.12, 8.24, 10.9], [-6.19, 6.19, 10.88], [-6.18, 6.18, 12.94], [0.0, 2.06, 12.94], [-6.18, 4.12, 12.94], [0.0, 0.0, 15.0], [-6.18, 6.18, 15.0], [-6.18, 6.18, 17.06], [0.0, 2.06, 17.06], [-6.18, 4.12, 17.06], [0.0, 0.0, 19.12], [-6.18, 6.18, 19.12], [-6.19, 6.19, 21.2], [-0.01, 2.05, 21.22], [-6.17, 4.14, 21.18], [-0.0, 0.1, 23.21], [-6.18, 6.19, 23.35], [-6.19, 6.19, 25.5], [-0.03, 2.1, 25.43], [-6.27, 4.05, 25.56], [0.0, 4.12, 6.89], [2.06, 6.18, 6.77], [2.06, 6.18, 8.81], [0.0, 6.18, 8.83], [-6.18, 8.24, 8.83], [-0.0, 4.12, 10.9], [2.06, 6.19, 10.88], [2.06, 6.18, 12.94], [0.0, 6.18, 12.94], [2.06, 4.12, 12.94], [0.0, 4.12, 15.0], [2.06, 6.18, 15.0], [2.06, 6.18, 17.06], [0.0, 6.18, 17.06], [2.06, 4.12, 17.06], [0.0, 4.12, 19.12], [2.06, 6.18, 19.12], [2.08, 6.17, 21.16], [0.02, 6.18, 21.24], [2.04, 4.11, 21.18], [-0.04, 4.07, 23.27], [2.25, 6.09, 23.2], [2.1, 6.19, 25.18], [0.1, 6.05, 25.16], [-6.1, 8.32, 25.56], [0.0, 8.25, 6.89], [-2.06, 2.06, 6.77], [-2.06, 2.06, 8.81], [0.0, 10.31, 8.83], [2.06, 8.24, 8.83], [-0.0, 8.24, 10.9], [-2.06, 2.06, 10.88], [-2.06, 2.06, 12.94], [-4.12, 2.06, 12.94], [2.06, 8.25, 12.94], [0.0, 8.25, 15.0], [-2.06, 2.06, 15.0], [-2.06, 2.06, 17.06], [-4.12, 2.06, 17.06], [2.06, 8.25, 17.06], [0.0, 8.25, 19.12], [-2.06, 2.06, 19.12], [-2.08, 2.06, 21.21], [-0.02, 10.31, 21.24], [2.05, 8.24, 21.23], [-0.0, 8.25, 23.25], [-2.06, 2.1, 23.3], [-2.16, 2.0, 25.44], [-4.22, 2.2, 25.16], [2.18, 8.18, 25.16], [-2.07, 4.13, 36.48], [-3.1, 7.23, 35.47], [-4.13, 5.16, 34.06], [-1.04, 6.19, 33.23], [-4.18, 5.4, 30.91], [-1.52, 5.5, 29.8], [-2.63, 2.75, 29.82], [-0.01, 4.21, 27.26], [-0.01, 8.26, 36.48], [-5.16, 3.1, 35.47], [-2.07, 9.29, 34.06], [-3.1, 2.07, 33.23], [-1.51, 9.33, 30.38], [0.94, 9.23, 27.89], [-0.94, 7.27, 27.89], [3.96, 8.3, 27.35], [-6.19, 6.19, 36.48], [1.03, 5.16, 35.47], [-0.0, 3.1, 34.06], [-5.16, 8.25, 33.23], [0.03, 2.86, 30.91], [-5.61, 8.17, 30.04], [-6.19, 6.18, 28.3], [-3.96, 8.2, 27.35], [-4.13, 10.32, 36.48], [-1.04, 1.04, 35.47], [2.06, 7.22, 34.06], [-7.23, 4.13, 33.23], [1.49, 7.17, 30.38], [-6.79, 4.21, 30.05], [-4.13, 10.31, 30.4], [-4.11, 4.04, 27.26]], "largest_force_eV_per_A": 0.07}, "notes_on_the_results": {"warnings": ["The Fermi level has reached r²SCAN's own conduction band, whose carriers hold it back, so the barriers are less sure. The edges are read just behind the relaxed atoms.", "A negative barrier's size isn't reliable, since the edges were corrected after the charge had settled, and the k-mesh misses the band's extremum. It means that there is little or no barrier, and that the other is about the gap.", "The joined cell has rearranged, moving an atom of Pd in BaPd by 2.3 Å, and another search could end elsewhere.", "In the joined cell, through much of the slab of BaPd, some distances between neighbours have changed by about 0.5 Å beyond any strain, so it may no longer have the structure that is named."]}, "run_times": ["structure search with the learned potential PET-MAD and D3 (157 atoms): 477 s on 16 vCPUs (AMD EPYC).", "r²SCAN+rVV10 potentials and edges of a bulk crystal in our DFT code (5 atoms): 8 s on 16 vCPUs (AMD EPYC).", "HSE06 band edges of a bulk crystal in our DFT code (5 atoms): 6 s on 16 vCPUs (AMD EPYC).", "r²SCAN+rVV10 relaxation of a slab in our DFT code, 3 runs (32 to 157 atoms): 27 to 1,342 s each on 16 vCPUs (AMD EPYC).", "r²SCAN+rVV10 single point of a slab in our DFT code, 3 runs (32 to 157 atoms): 168 to 1,722 s each on 16 vCPUs (AMD EPYC, Intel Xeon).", "r²SCAN+rVV10 relaxation of a slab in our DFT code, 2 runs (125 atoms): 52 to 109 s each on 16 vCPUs (AMD EPYC).", "r²SCAN+rVV10 single point of a slab in our DFT code, 2 runs (125 atoms): 81 to 194 s each on 16 vCPUs (AMD EPYC)."]}